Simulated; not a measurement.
{"film": "amorphous Sn–Zn oxide (Sn:Zn = 1:2)", "defect": "an oxygen vacancy", "series": "Oxygen vacancies in amorphous Sn–Zn oxide (Sn:Zn = 1:2), from site to site", "method": "Plane-wave PAW DFT in our DFT code, at the one k-point (¼, ¼, ¼) and at the film's own fixed lattice. r²SCAN found the structures, with the middle of a smooth cutoff at 330 eV in the searches and then at 540 eV. HSE06, DD-PBE0 and HISS are single points at those structures, at 510 eV. DD-PBE0 has 1/ε∞ = 0.269 of exact exchange, by the film's calculated ε∞, and HISS is a double range-separated hybrid. An even number of electrons was relaxed without spin, and then tested for a lower magnetic state in r²SCAN, but in the hybrids only at saddles with a narrow gap. \"HSE06, relaxed\" is no single point, but has each structure converged again in HSE06. At each charge DFT relaxed starting structures about the site, and for a full shell that stayed there a learned potential proposed more. The lowest form at the site was taken, which needn't be the lowest in the cell. Where hops were searched, it then settled, step by step, into any lower minimum that it reaches with its electrons kept, either over less than 0.2 eV or, if that minimum is no hop away, by a way no higher than its lowest hop. Values are for the settled form unless they say otherwise. A vacancy lies at that O site of the perfect film which is left over when all O are matched to those by the least movement, so it can move while trapped electrons stay on some of the same metals. An ionised one often settles at another site, and its main level then includes that move. Annealing, which wasn't done, would let an ionised one find lower sites and the glass close up further about it, and so raise its levels. Where no other start held two electrons, some moved metals or an O by 1 to 3 Å to make room for them, and how fast such a form arises is unknown. A hop moves an O or H by over 1.5 Å to another site, or changes what an H is bonded to. It keeps any trapped electrons at every minimum and saddle on its way, and in r²SCAN has a barrier back of at least 0.15 eV. Its barrier is r²SCAN's highest saddle over the start, with no zero-point energy or correction for images. Where it has several, those within 0.1 eV of that one were tested too, and some lower ones, as where its prefactor is large. Its rate adds the waiting time over any of them that lengthens the wait by a quarter or more in some method. An untested one may still be the slowest. A rate is along that one way, and counts no time in any minimum but the start. A hop's end may fall further. A single hop may be undone, so these aren't the activation energies of diffusion. Climbing-image nudged elastic bands (NEBs) ran towards the likeliest neighbouring minima. A saddle was sought at each hump, and any that converged was relaxed down both sides, until saddles, or NEBs with no hump, joined the two ends, or a few rounds had run. The lowest hops found are given, with each sort of end in turn. Rates are from harmonic transition-state theory with quantum modes and no thermal expansion, times Skodje and Truhlar's tunnelling factor for a parabolic barrier. A prefactor is one saddle's rate divided by exp(−barrier/kT), so it includes the zero-point energy, which the barrier leaves out. Every method's rate has r²SCAN's prefactor, in which any other mode within 15 cm⁻¹ of zero counts as 15. The modes are the whole cell's, at the lower cutoff. Structures and charges are r²SCAN's. A metal counts as bonded to O and to H within 2.6 and 2.35 Å for Sn and 2.5 and 2.25 Å for Zn. A bond to O is broken or made if it passes that by 0.15 Å on both sides. Coordinates are in Å from the O, the vacant site, the H or the middle of two H.", "film's_making": "The film is modelled by 6 cubic and periodic cells of 154 atoms, with no surface and no hydrogen of their own. They're fully oxidised (Sn at +4, Zn at +2), so no cation dopes them, and they have no carriers. A learned potential cooled each from a melt, at 30 K/ps from 1,900 to 700 K, at no pressure. Its cations began mixed at random, and cells so small can't show whether they would separate. 1 more of this film's cells was dropped for beginning to crystallise. r²SCAN relaxed the cells to zero pressure, though a cube keeps a shear stress, mostly of 1 to 2 GPa, and aged them: it put a vacancy (neutral, and +2) or a proton at each O, or a hydride beside each metal atom, relaxed, undid that and relaxed again, and kept forms that were over 0.04 eV lower with no O–O or metal–metal bond. A wider search can still find lower ones. A sputtered or ALD film isn't made so, and its structure may differ.", "known_errors": "A random sample of defects was repeated, across some tens of amorphous oxides of In or Sn with various other cations. At the same structures, 55 r²SCAN barriers differed in VASP by 0.04 eV (root mean square; 5% of their mean). Against the RPA at the same structures, 227 barriers differed by 14% of their mean in r²SCAN, 8% in HSE06, 7% in DD-PBE0 and 18% in HISS (root mean squares). On average r²SCAN's were 7% lower, and HISS's 7% higher. The following tests are of the same methods in amorphous In–Ga–Zn oxides, and not in this film. At 34 sites r²SCAN's search was repeated with twice the effort and another seed. Of their 50 lowest barriers, 37 stayed within 0.05 eV. The rest moved by a median of 24%, and three several-fold, mostly as the defect began in another form. At the full cutoff and with opposite finite differences, 12 hops' r²SCAN prefactors moved by 0.08 of a decade (root mean square; 20%), but the harmonic approximation itself wasn't tested. Converged again in cells eight times as large, in r²SCAN at the lower cutoff, 61 barriers moved by 0.10 eV (root mean square; 12% of their mean), and most where the defect rearranges the film widely. Nine more had saddles whose filled level lay over r²SCAN's conduction edge or within 0.3 eV of it, and at least four of those ionised. Even with their electrons kept at the defect, the nine fell by 25% on average (17% in HSE06 at those structures), and two by over 75%. ", "lab_check": "Nothing that this method gives for defects in this film has been checked against measurements. Against six measured amorphous oxides with Sn or Mg, HSE06's gaps were on average 31% too narrow, and HISS's and DD-PBE0's 12 and 15% off (root mean squares). What follows is of the same method in oxides of In, Ga and Zn alone. We found no measured barrier or rate that is known to be this defect's, so these values are unchecked. Models of films' anneals and transistors' drift that were built on like calculations have missed their tests against measurements.", "cell": {"atoms": "Sn22 Zn44 O88", "side_Å": 12.43, "film's_density_g/cm³": 5.98}, "site": "cell 3, site 103 (Sn2Zn), an O that was chosen at random, apart from its cell's others", "charges": [{"charge": "+2", "start": {"vacant_O_site_in_the_perfect_film,_which_isn't_the_chosen_one": {"its_metals_(and_how_many_O_each_has)": "Sn at 2.02 Å (5 O), Sn at 2.05 Å (6 O), Sn at 2.21 Å (6 O)", "Bader_charge_e": -1.29, "electron's_potential_energy_over_the_mean_at_O_eV": -0.29}}, "search": "19 relaxations at neighbouring places, 40 NEBs and 45 saddles", "hops": [{"hop": "the vacancy moves", "saddles_on_the_way": 1, "film's_change": {"furthest_move": "Zn by 1.77 Å", "move_over_0.5_Å": "3 Zn, 7 O and 3 Sn", "bonds_broken": "1 Sn–O and 6 Zn–O", "bonds_made": "5 Sn–O and 5 Zn–O"}, "saddle": {"its_unstable_mode_moves_most": "O", "moving_O's_metals": "Sn at 2.05 Å (5 O), Zn at 2.07 Å (4 O), Sn at 2.44 Å (5 O)", "atoms_within_3.5_Å_of_the_moving_O_xyz": "O 0.00 0.00 0.00; Sn 1.99 -0.47 -0.04; Zn -1.46 -1.46 0.15; Sn 0.38 1.90 1.48; Sn -0.72 0.47 -2.53; O 2.22 1.39 0.84; O 0.57 -1.05 -2.69; O -1.56 -1.64 2.06; O -0.95 1.04 2.73; O -0.32 3.06 0.06; O -2.25 1.47 -1.80; O -0.41 -3.21 -0.26; O 2.17 -2.29 -0.83; O 0.84 1.65 -2.85; O 3.05 0.38 -1.51; O 2.73 -1.30 1.61; O -2.65 -1.75 -1.36; Sn -0.29 -0.78 3.38", "imaginary_wavenumber_cm⁻¹": 94}, "end": {"metals_about_the_emptied_site": "Sn2Zn"}, "end_over_the_start_eV": {"r²SCAN": -0.39, "HSE06": -0.27, "DD-PBE0": -0.26, "HISS": -0.19, "HSE06, relaxed": -0.26}, "barrier_eV": {"r²SCAN": 0.34, "HSE06": 0.46, "DD-PBE0": 0.48, "HISS": 0.62, "HSE06, relaxed": 0.45}, "barrier's_range_across_methods": {"eV": 0.28, "percent_of_their_mean": 59}, "zero-point_change_eV": -0.06, "rates": {"100 °C": {"prefactor_THz": 54.0, "log10_of_the_rate_per_second": {"r²SCAN": 9.1, "HSE06": 7.5, "DD-PBE0": 7.2, "HISS": 5.3, "HSE06, relaxed": 7.6}, "range_in_decades": 3.8}, "250 °C": {"prefactor_THz": 43.0, "log10_of_the_rate_per_second": {"r²SCAN": 10.3, "HSE06": 9.2, "DD-PBE0": 9.0, "HISS": 7.6, "HSE06, relaxed": 9.3}, "range_in_decades": 2.7}, "400 °C": {"prefactor_THz": 39.0, "log10_of_the_rate_per_second": {"r²SCAN": 11.0, "HSE06": 10.1, "DD-PBE0": 10.0, "HISS": 8.9, "HSE06, relaxed": 10.2}, "range_in_decades": 2.1}}}, {"hop": "the vacancy moves", "saddles_on_the_way": 2, "at_the_highest": "a rearrangement on the way", "film's_change": {"furthest_move": "O by 2.14 Å", "move_over_0.5_Å": "13 O, 6 Zn and 2 Sn", "bonds_broken": "4 Sn–O and 7 Zn–O", "bonds_made": "4 Sn–O and 6 Zn–O"}, "saddle": {"its_unstable_mode_moves_most": "O", "moving_O's_metals": "Sn at 2.01 Å (5 O), Sn at 2.09 Å (5 O), Sn at 2.48 Å (6 O)", "atoms_within_3.5_Å_of_the_moving_O_xyz": "O 0.00 0.00 0.00; Sn 0.37 0.94 1.74; Sn -1.76 -0.98 -0.54; Sn 2.21 -1.10 -0.24; O 1.92 -0.53 1.65; O -1.37 0.07 -2.28; Sn -0.78 1.92 -1.76; O 0.09 2.73 -0.24; O 1.31 -1.35 -2.07; O -2.53 -0.73 1.26; O -1.06 -2.81 -0.55; O 0.91 1.34 -2.75; O -1.25 2.16 2.14; O -0.14 0.00 3.36; O 1.83 2.23 1.95", "imaginary_wavenumber_cm⁻¹": 82}, "end": {"metals_about_the_emptied_site": "Sn3"}, "end_over_the_start_eV": {"r²SCAN": 0.6, "HSE06": 0.76, "DD-PBE0": 0.8, "HISS": 0.99, "HSE06, relaxed": 0.77}, "barrier_eV": {"r²SCAN": 0.84, "HSE06": 1.1, "DD-PBE0": 1.14, "HISS": 1.43, "HSE06, relaxed": 1.1}, "barrier's_range_across_methods": {"eV": 0.58, "percent_of_their_mean": 52}, "zero-point_change_eV": -0.08, "rates": {"100 °C": {"prefactor_THz": 34.0, "log10_of_the_rate_per_second": {"r²SCAN": 2.1, "HSE06": -1.3, "DD-PBE0": -1.9, "HISS": -5.8, "HSE06, relaxed": -1.3}, "range_in_decades": 7.9}, "250 °C": {"prefactor_THz": 24.0, "log10_of_the_rate_per_second": {"r²SCAN": 5.2, "HSE06": 2.8, "DD-PBE0": 2.4, "HISS": -0.4, "HSE06, relaxed": 2.8}, "range_in_decades": 5.6}, "400 °C": {"prefactor_THz": 20.0, "log10_of_the_rate_per_second": {"r²SCAN": 7.0, "HSE06": 5.1, "DD-PBE0": 4.7, "HISS": 2.6, "HSE06, relaxed": 5.1}, "range_in_decades": 4.4}}}, {"hop": "the vacancy moves", "saddles_on_the_way": 1, "film's_change": {"furthest_move": "O by 1.68 Å", "move_over_0.5_Å": "5 O", "bonds_broken": "3 Zn–O", "bonds_made": "1 Sn–O and 2 Zn–O"}, "saddle": {"its_unstable_mode_moves_most": "O", "moving_O's_metals": "Zn at 1.93 Å (5 O), Sn at 2.00 Å (5 O), Zn at 2.09 Å (5 O)", "atoms_within_3.5_Å_of_the_moving_O_xyz": "O 0.00 0.00 0.00; Zn -1.21 -0.07 -1.51; Sn 0.32 0.64 1.87; Zn 0.40 -2.04 0.21; O 1.03 -1.20 1.95; O 0.18 1.18 -2.27; Sn 2.06 0.87 -1.48; O -0.09 -1.86 -1.97; O -0.54 2.43 1.29; O 3.16 0.16 0.06; O -3.26 0.56 -0.74; Zn -3.25 0.06 1.07; O 2.10 1.57 2.21; O -1.28 -3.23 0.16", "imaginary_wavenumber_cm⁻¹": 121}, "end": {"metals_about_the_emptied_site": "SnZn2"}, "end_over_the_start_eV": {"r²SCAN": 0.81, "HSE06": 0.92, "DD-PBE0": 0.93, "HISS": 1.02, "HSE06, relaxed": 0.92}, "barrier_eV": {"r²SCAN": 1.04, "HSE06": 1.12, "DD-PBE0": 1.12, "HISS": 1.17, "HSE06, relaxed": 1.12}, "barrier's_range_across_methods": {"eV": 0.13, "percent_of_their_mean": 12}, "zero-point_change_eV": 0.0, "rates": {"100 °C": {"prefactor_THz": 2.5, "log10_of_the_rate_per_second": {"r²SCAN": -1.6, "HSE06": -2.7, "DD-PBE0": -2.7, "HISS": -3.4, "HSE06, relaxed": -2.7}, "range_in_decades": 1.8}, "250 °C": {"prefactor_THz": 2.6, "log10_of_the_rate_per_second": {"r²SCAN": 2.4, "HSE06": 1.7, "DD-PBE0": 1.6, "HISS": 1.1, "HSE06, relaxed": 1.6}, "range_in_decades": 1.3}, "400 °C": {"prefactor_THz": 2.6, "log10_of_the_rate_per_second": {"r²SCAN": 4.7, "HSE06": 4.1, "DD-PBE0": 4.0, "HISS": 3.7, "HSE06, relaxed": 4.0}, "range_in_decades": 1.0}}}]}, {"charge": "0", "start": {"vacant_O_site_in_the_perfect_film": {"its_metals_(and_how_many_O_each_has)": "Zn at 1.97 Å (4 O), Sn at 1.97 Å (5 O), Sn at 2.05 Å (6 O)", "Bader_charge_e": -1.29, "electron's_potential_energy_over_the_mean_at_O_eV": -0.21}, "trapped_electrons": {"of_the_highest_filled_level": "Sn with 4 O has 25% (and gains 0.95 e), Zn with 3 O has 8% (and gains 0.15 e)", "closest_of_those_metals": "Sn–Zn at 2.79 Å, against 3.24 in the perfect film"}}, "search": "13 relaxations at neighbouring places, 16 NEBs and 12 saddles", "ionising": "It can give electrons to the conduction band. In r²SCAN the lowest such way found has its top 0.20 eV over the start. That is only an upper bound, and has no rate, since the band lies well over its true edge at this k-point. That way is lower than any hop that was found at this charge, so in r²SCAN it would probably ionise first.", "hops": [{"hop": "the vacancy moves", "saddles_on_the_way": 1, "film's_change": {"furthest_move": "O by 2.78 Å", "move_over_0.5_Å": "1 O and 2 Zn", "bonds_broken": "1 Sn–O and 3 Zn–O", "bonds_made": "2 Sn–O and 3 Zn–O"}, "saddle": {"its_unstable_mode_moves_most": "O", "moving_O's_metals": "Zn at 1.98 Å (4 O), Sn at 2.21 Å (5 O), Sn at 2.33 Å (5 O)", "atoms_within_3.5_Å_of_the_moving_O_xyz": "O 0.00 0.00 0.00; Zn -1.50 -0.75 1.06; Sn -1.30 1.63 -0.74; Sn 1.56 -1.57 -0.73; O -1.86 0.12 -1.96; O -0.68 -0.35 2.74; O 2.09 -0.12 -2.13; Sn -0.13 1.54 2.71; O 2.68 -1.80 0.99; Zn -0.54 -0.35 -3.34; O -2.56 -2.26 0.58", "imaginary_wavenumber_cm⁻¹": 311}, "end": {"trapped_electrons": {"of_the_highest_filled_level": "Sn with 4 O has 32% (and gains 0.97 e)"}, "metals_about_the_emptied_site": "SnZn3"}, "end_over_the_start_eV": {"r²SCAN": -0.54, "HSE06": -0.58, "DD-PBE0": -0.59, "HISS": -0.64, "HSE06, relaxed": -0.57}, "barrier_eV": {"r²SCAN": 1.39, "HSE06": 1.68, "DD-PBE0": 1.81, "HISS": 2.33, "HSE06, relaxed": 1.68}, "barrier's_range_across_methods": {"eV": 0.94, "percent_of_their_mean": 53}, "zero-point_change_eV": -0.11, "rates": {"100 °C": {"prefactor_THz": 250.0, "log10_of_the_rate_per_second": {"HSE06": -8.2, "DD-PBE0": -10.1, "HISS": -17.1, "HSE06, relaxed": -8.2}, "range_in_decades": 8.9}, "250 °C": {"prefactor_THz": 160.0, "log10_of_the_rate_per_second": {"HSE06": -1.9, "DD-PBE0": -3.2, "HISS": -8.3, "HSE06, relaxed": -1.9}, "range_in_decades": 6.3}, "400 °C": {"prefactor_THz": 130.0, "log10_of_the_rate_per_second": {"HSE06": 1.6, "DD-PBE0": 0.6, "HISS": -3.3, "HSE06, relaxed": 1.6}, "range_in_decades": 4.9}}, "notes": ["At the saddle, in r²SCAN, the highest filled level lies over the conduction edge or within 0.3 eV of it, so in a larger cell the band may take its electrons."]}], "notes": ["The search went on past any minimum in which its electrons stayed on the same two metals, or in the same lone pair of a Sn, Sb or Ge, and counted that as its own site."]}], "note_on_the_runs": "A run of rough relaxations has up to four, with the time of all and the steps of the longest.", "run_times": ["rough r²SCAN relaxations of a search, in our DFT code, 10 runs (153 atoms): 327 to 1,140 s each on 4 vCPUs (AMD EPYC, Intel Xeon).", "rough r²SCAN bands, with their saddles and descents, in our DFT code, 56 runs (153 atoms): 235 to 4,520 s each on 4 vCPUs (AMD EPYC, Intel Xeon).", "r²SCAN saddle search and single point, in our DFT code, 5 runs (153 atoms): 155 to 588 s each on 8 vCPUs (AMD EPYC, Intel Xeon).", "single points in HSE06, DD-PBE0, HISS, with the search for lower states, in our DFT code, 8 runs (153 atoms): 34 to 102 s each on one H100.", "HSE06 saddle search and single point, in our DFT code, 4 runs (153 atoms): 27 to 37 s each on one H100.", "r²SCAN relaxation and single point, in our DFT code, 4 runs (153 atoms): 134 to 376 s each on 8 vCPUs (AMD EPYC, Intel Xeon).", "HSE06 relaxation and single point, in our DFT code, 4 runs (153 atoms): 22 to 26 s each on one H100.", "the whole cell's rough r²SCAN force constants, by finite differences, in our DFT code, 6 runs (153 atoms): 149 to 169 s each on one H100."]}